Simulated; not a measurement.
{"formula": "Eu3NbN4", "space_group": "Fmm2", "property": "magnetic ground state among collinear orders", "method": {"name": "r²SCAN", "program": "dft", "known_error": "On compounds whose moments are Eu's in our tests, it told rightly whether a magnet has a net moment or is an antiferromagnet in 40 of 65, gave a net moment to 25 of the 51 antiferromagnets, and gave moments to all 6 that have no magnetic order. Its competing phases and elements may have used any of our builds. Put on one zero, their energies agreed within 0.13 meV per atom in nine of ten, but about one magnetic run in fifty ended in another state."}, "notes": ["The moments are spins alone, and a site's is that within a sphere whose radius is about 0.4 of its atom's shortest bond.", "A label such as Eu1 counts that element's sites, in the structure's order.", "The polarisation is averaged over about 0.1 eV.", "r²SCAN can make the volume of a compound of divalent Eu 5% too small.", "r²SCAN can choose the wrong magnetic order in a metal."], "caution": "Some of these results are doubtful; see the notes after them.", "structure": {"cell": {"a": 7.211, "b": 9.636, "c": 7.218}, "sites": [["Eu", "4a", 0, 0, 0], ["Eu", "8b", 0.25, 0.25, 0.2459], ["Nb", "4a", 0, 0, 0.5419], ["N", "8c", 0, 0.2119, 0.4794], ["N", "8d", 0.205, 0, 0.7133]], "relaxed_in": "r²SCAN", "starting_structure": "a guess, made by putting other elements into another crystal's structure, and relaxing or resizing it with learned potentials"}, "values": {"magnetic_order": "ferromagnetic", "kind_of_order_is_decided_in_this_method": true, "net_moment_μB_per_formula_unit": 20.0, "magnetisation_T": 1.86, "site_moments_μB": {"Eu1": 6.6, "Eu2": 6.38, "Nb": 0.05, "N1": -0.13, "N2": -0.08}, "spin_polarisation_at_fermi_level_percent": 100, "whole_band_gap_of_the_insulating_spin_eV": 2.3, "list_of_orders": [{"order": "parallel spins", "energy_meV_per_magnetic_atom": 0}, {"order": "spins opposed in 1/4 of the Eu1–Eu2 pairs at 3.49 Å, 1/4 at 3.52 Å, half of the Eu2–Eu2 pairs at 4.82 Å, half of the Eu1–Eu1 pairs at 5.10 Å and half of the Eu2–Eu2 pairs at 5.10 Å", "energy_meV_per_magnetic_atom": 23}, {"order": "spins opposed in half of the Eu1–Eu2 pairs at 3.49 Å, half at 3.52 Å, all of the Eu2–Eu2 pairs at 4.82 Å, none of the Eu1–Eu1 pairs at 5.10 Å and none of the Eu2–Eu2 pairs at 5.10 Å", "energy_meV_per_magnetic_atom": 29}, {"order": "spins opposed in half of the Eu1–Eu2 pairs at 3.49 Å, half at 3.52 Å, all of the Eu2–Eu2 pairs at 4.82 Å, all of the Eu1–Eu1 pairs at 5.10 Å and all of the Eu2–Eu2 pairs at 5.10 Å", "energy_meV_per_magnetic_atom": 41}]}, "ground_state": {"method": "r²SCAN", "program": "dft", "energy_above_hull_meV_per_atom": 0}, "notes_on_the_results": {"notes": ["By their coarse meshes of k-points, the list's energies can be several meV off.", "Its Eu has a moment of about 6 μB, which marks it as trivalent, or nearly so. The real trivalent ion has no moment in its ground state, since its orbital moment, which is left out here, cancels its spin. r²SCAN also puts its one empty majority-spin 4f level at or just above the Fermi level, which closes any real gap or makes it far too narrow.", "The pairs that N bridges at over 140° are Eu–N–Eu at 4.82 Å (161°) and 5.10 Å (161 to 163°).", "This is the lowest state found from 11 collinear starts. The list's distances and energies, per Eu, are from rougher runs with fewer k-points, on the structure relaxed from parallel spins. With the two compared states relaxed and with the full k-points, the best other state of short period (spins opposed in half of the Eu1–Eu2 pairs at 3.49 Å, half at 3.52 Å, all of Eu2–Eu2 at 4.82 Å, none of Eu1–Eu1 at 5.10 Å and none of Eu2–Eu2 at 5.10 Å) lies 29 meV per Eu higher. An order that turns over less often, as with two layers up and two down, or unevenly, as with one spin in four, lies closer to parallel spins, at +23 meV per Eu in the rougher runs, but isn't counted as the best other state. The list leaves out further states, from +35 up.", "It is a half-metal, with its gap in the minority spin. r²SCAN puts europium's filled 4f states too high, which often closes a gap, and then makes its magnetic order and spin polarisation unreliable. In that functional the crystal's electrons nearly fill whole bands, so the real one may well be a semiconductor."]}}